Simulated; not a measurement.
{"series": "Cu clusters on Mo(110)", "what_changes": "the number of atoms", "about": "These values are gathered from the members' own records, and the series may have further members that aren't given here. A pair of members is compared in the methods that have both. The methods disagree on it if two put it in opposite orders, each by more than any stated margin, and it's otherwise too close to tell if one is within that margin. Signs are counted likewise. A percentage is null where the mean size is within the margin. Agreement between methods doesn't show that they're right.", "quantities": [{"quantity": "binding of the last atom, against a lone adatom, in eV", "methods_and_checks": ["Slab DFT in our DFT code, on the lowest flat and heaped clusters that a search with learned potentials and DFT found. Each semilocal method relaxed those, and any hybrid's or VASP's values are single points. A positive binding is a gain. One that breaks or much stretches a bond of the slab counts as reacted, and is used only where no other was found, or where most clusters react. A cluster is heaped if an atom sits on top of others, or stands over 1.2 Å above one and clearly further from the slab, so an upright one counts. Any other is called flat, and can be tilted, puckered or even three-dimensional. Either may be a saddle. This method missed our own marks against measurements. In r²SCAN+rVV10, dimers' binding on metals had a median error of 47% (0.09 eV; always guessing the measured median gives 34%), too strong in 6 of 14, with the right sign in 10 of 11 changes over 0.1 eV. Lone atoms' binding, nearly all on metals, had a median error of 26% (0.53 eV; always guessing the measured median gives 15%), too strong in 21 of 26, with the right sign in 48 of 62 changes over 0.1 eV. Whether the flat cluster of six is the lower gave the observed wetting in 50 of 59 pairs, and wrongly said 'wets' in 9 and 'does not wet' in 0, while guessing that metals alone are wetted gets 50. No nitride, silica or passivated face was among these. The search can miss a form's lowest cluster, and the slab, its mesh or a sheet's cell can be too small. A search of twice the effort from another seed, on 25 random pairs whose surface mostly stays intact, ended over 0.1 eV lower for 8 of 129 structures and as much higher for 1 (by at most 1.2 eV, or 11% of that one's binding against free atoms). It found 6 forms that the first hadn't, and missed 3. With a denser mesh (and a metal one layer thicker) or a wider sheet, the binding per atom of 12 clusters of four against free atoms moved by at most 0.09 eV (2%). Heaped less flat moved by at most 0.11 eV (10% of its mean size), but for one case whose new search missed the lowest heap, by 2.0 eV."], "members": [{"member": "2 atoms", "r²SCAN+rVV10": 0.27, "RPBE": 0.16, "PBEsol": 0.27}, {"member": "3 atoms", "r²SCAN+rVV10": 0.34, "RPBE": 0.21, "PBEsol": 0.33}, {"member": "4 atoms", "r²SCAN+rVV10": 0.46, "RPBE": 0.27, "PBEsol": 0.45}, {"member": "5 atoms", "r²SCAN+rVV10": 0.41, "RPBE": 0.27, "PBEsol": 0.4}, {"member": "6 atoms", "r²SCAN+rVV10": 0.48, "RPBE": 0.29, "PBEsol": 0.46}], "agreement": {"margin": 0.05, "all methods": {"on_each_member's_sign": {"agree": 5, "disagree": 0}, "on_each_pair's_order": {"agree": 6, "disagree": 0, "too_close_to_tell": 4}}, "RPBE against r²SCAN+rVV10": {"on_each_member's_sign": {"agree": 5, "disagree": 0}, "on_each_pair's_order": {"agree": 6, "disagree": 0, "too_close_to_tell": 4}, "mean_difference": -0.152, "mean_absolute_difference_as_percent_of_the_mean_size": 38.8, "mean_absolute_difference_in_changes_between_members_as_percent_of_their_mean_size": 40.7}, "PBEsol against r²SCAN+rVV10": {"on_each_member's_sign": {"agree": 5, "disagree": 0}, "on_each_pair's_order": {"agree": 8, "disagree": 0, "too_close_to_tell": 2}, "mean_difference": -0.01, "mean_absolute_difference_as_percent_of_the_mean_size": 2.6, "mean_absolute_difference_in_changes_between_members_as_percent_of_their_mean_size": 7.4}}}, {"quantity": "energy per atom over the bulk metal, in eV", "methods_and_checks": ["Slab DFT in our DFT code, on the lowest flat and heaped clusters that a search with learned potentials and DFT found. Each semilocal method relaxed those, and any hybrid's or VASP's values are single points. A positive binding is a gain. One that breaks or much stretches a bond of the slab counts as reacted, and is used only where no other was found, or where most clusters react. A cluster is heaped if an atom sits on top of others, or stands over 1.2 Å above one and clearly further from the slab, so an upright one counts. Any other is called flat, and can be tilted, puckered or even three-dimensional. Either may be a saddle. This method missed our own marks against measurements. In r²SCAN+rVV10, dimers' binding on metals had a median error of 47% (0.09 eV; always guessing the measured median gives 34%), too strong in 6 of 14, with the right sign in 10 of 11 changes over 0.1 eV. Lone atoms' binding, nearly all on metals, had a median error of 26% (0.53 eV; always guessing the measured median gives 15%), too strong in 21 of 26, with the right sign in 48 of 62 changes over 0.1 eV. Whether the flat cluster of six is the lower gave the observed wetting in 50 of 59 pairs, and wrongly said 'wets' in 9 and 'does not wet' in 0, while guessing that metals alone are wetted gets 50. No nitride, silica or passivated face was among these. The search can miss a form's lowest cluster, and the slab, its mesh or a sheet's cell can be too small. A search of twice the effort from another seed, on 25 random pairs whose surface mostly stays intact, ended over 0.1 eV lower for 8 of 129 structures and as much higher for 1 (by at most 1.2 eV, or 11% of that one's binding against free atoms). It found 6 forms that the first hadn't, and missed 3. With a denser mesh (and a metal one layer thicker) or a wider sheet, the binding per atom of 12 clusters of four against free atoms moved by at most 0.09 eV (2%). Heaped less flat moved by at most 0.11 eV (10% of its mean size), but for one case whose new search missed the lowest heap, by 2.0 eV."], "members": [{"member": "2 atoms", "r²SCAN+rVV10": 0.25, "RPBE": 0.01, "PBEsol": 0.2}, {"member": "3 atoms", "r²SCAN+rVV10": 0.18, "RPBE": -0.03, "PBEsol": 0.13}, {"member": "4 atoms", "r²SCAN+rVV10": 0.11, "RPBE": -0.07, "PBEsol": 0.07}, {"member": "5 atoms", "r²SCAN+rVV10": 0.08, "RPBE": -0.09, "PBEsol": 0.04}, {"member": "6 atoms", "r²SCAN+rVV10": 0.05, "RPBE": -0.11, "PBEsol": 0.02}], "agreement": {"margin": 0.04, "all methods": {"on_each_member's_sign": {"agree": 0, "disagree": 3, "too_close_to_tell": 2}, "on_each_pair's_order": {"agree": 5, "disagree": 0, "too_close_to_tell": 5}}, "RPBE against r²SCAN+rVV10": {"on_each_member's_sign": {"agree": 0, "disagree": 3, "too_close_to_tell": 2}, "on_each_pair's_order": {"agree": 5, "disagree": 0, "too_close_to_tell": 5}, "mean_difference": -0.192, "mean_absolute_difference_as_percent_of_the_mean_size": 143.3, "mean_absolute_difference_in_changes_between_members_as_percent_of_their_mean_size": 40.0}, "PBEsol against r²SCAN+rVV10": {"on_each_member's_sign": {"agree": 3, "disagree": 0, "too_close_to_tell": 2}, "on_each_pair's_order": {"agree": 8, "disagree": 0, "too_close_to_tell": 2}, "mean_difference": -0.042, "mean_absolute_difference_as_percent_of_the_mean_size": 31.3, "mean_absolute_difference_in_changes_between_members_as_percent_of_their_mean_size": 10.0}}}, {"quantity": "heaped less flat, for the whole cluster (positive if flat is lower), in eV", "methods_and_checks": ["Slab DFT in our DFT code, on the lowest flat and heaped clusters that a search with learned potentials and DFT found. Each semilocal method relaxed those, and any hybrid's or VASP's values are single points. A positive binding is a gain. One that breaks or much stretches a bond of the slab counts as reacted, and is used only where no other was found, or where most clusters react. A cluster is heaped if an atom sits on top of others, or stands over 1.2 Å above one and clearly further from the slab, so an upright one counts. Any other is called flat, and can be tilted, puckered or even three-dimensional. Either may be a saddle. This method missed our own marks against measurements. In r²SCAN+rVV10, dimers' binding on metals had a median error of 47% (0.09 eV; always guessing the measured median gives 34%), too strong in 6 of 14, with the right sign in 10 of 11 changes over 0.1 eV. Lone atoms' binding, nearly all on metals, had a median error of 26% (0.53 eV; always guessing the measured median gives 15%), too strong in 21 of 26, with the right sign in 48 of 62 changes over 0.1 eV. Whether the flat cluster of six is the lower gave the observed wetting in 50 of 59 pairs, and wrongly said 'wets' in 9 and 'does not wet' in 0, while guessing that metals alone are wetted gets 50. No nitride, silica or passivated face was among these. The search can miss a form's lowest cluster, and the slab, its mesh or a sheet's cell can be too small. A search of twice the effort from another seed, on 25 random pairs whose surface mostly stays intact, ended over 0.1 eV lower for 8 of 129 structures and as much higher for 1 (by at most 1.2 eV, or 11% of that one's binding against free atoms). It found 6 forms that the first hadn't, and missed 3. With a denser mesh (and a metal one layer thicker) or a wider sheet, the binding per atom of 12 clusters of four against free atoms moved by at most 0.09 eV (2%). Heaped less flat moved by at most 0.11 eV (10% of its mean size), but for one case whose new search missed the lowest heap, by 2.0 eV."], "members": [{"member": "4 atoms", "r²SCAN+rVV10": 1.32, "RPBE": 1.03, "PBEsol": 1.3}, {"member": "5 atoms", "r²SCAN+rVV10": 1.0, "RPBE": 0.86, "PBEsol": 0.99}, {"member": "6 atoms", "r²SCAN+rVV10": 1.05, "RPBE": 0.86, "PBEsol": 1.03}], "agreement": {"margin": 0.05, "all methods": {"on_each_member's_sign": {"agree": 3, "disagree": 0}, "on_each_pair's_order": {"agree": 2, "disagree": 0, "too_close_to_tell": 1}}, "RPBE against r²SCAN+rVV10": {"on_each_member's_sign": {"agree": 3, "disagree": 0}, "on_each_pair's_order": {"agree": 2, "disagree": 0, "too_close_to_tell": 1}, "mean_difference": -0.207, "mean_absolute_difference_as_percent_of_the_mean_size": 18.4, "mean_absolute_difference_in_changes_between_members_as_percent_of_their_mean_size": 46.9}, "PBEsol against r²SCAN+rVV10": {"on_each_member's_sign": {"agree": 3, "disagree": 0}, "on_each_pair's_order": {"agree": 2, "disagree": 0, "too_close_to_tell": 1}, "mean_difference": -0.0167, "mean_absolute_difference_as_percent_of_the_mean_size": 1.5, "mean_absolute_difference_in_changes_between_members_as_percent_of_their_mean_size": 3.1}}}]}